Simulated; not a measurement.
{"series": "Ordered monolayers: R–SO₃H → RSO₃* + ½ H₂; bare Mo(110); 4.77 molecules per nm²", "what_changes": "the tail", "about": "These values are gathered from the members' own records, and the series may have further members that aren't given here. A pair of members is compared in the methods that have both. The methods disagree on it if two put it in opposite orders, each by more than any stated margin, and it's otherwise too close to tell if one is within that margin. Signs are counted likewise. A percentage is null where the mean size is within the margin. Agreement between methods doesn't show that they're right.", "quantities": [{"quantity": "the energy of the equation, per molecule, in eV", "methods_and_checks": ["Plane-wave PAW DFT in VASP 6.6.1, at 0 K with no vibrations. rev-vdW-DF2 relaxed the structures, and r²SCAN+rVV10, optB88-vdW and BEEF-vdW are single points on those. These calculations missed our marks against measured monolayers, as their changes of work function are off by 69 to 87%, mostly too negative, and their energies are unchecked. A second, harder search of 55 random layers found a packing over 0.1 eV lower for 3 of them, by up to 0.3 eV (16%). It moved their changes of work function, which depend strongly on the packing, by about 0.14 eV (12%) on average, and by up to 1.6 eV."], "members": [{"member": "R = butyl", "rev-vdW-DF2": -2.76, "r²SCAN+rVV10": -3.02, "optB88-vdW": -3.0, "BEEF-vdW": -2.29}, {"member": "R = phenyl", "rev-vdW-DF2": -2.9, "r²SCAN+rVV10": -3.16, "optB88-vdW": -3.15, "BEEF-vdW": -2.36}, {"member": "R = octyl", "rev-vdW-DF2": -3.12, "r²SCAN+rVV10": -3.39, "optB88-vdW": -3.5, "BEEF-vdW": -2.57}, {"member": "R = dodecyl", "rev-vdW-DF2": -3.47, "r²SCAN+rVV10": -3.74, "optB88-vdW": -3.99, "BEEF-vdW": -2.88}, {"member": "R = octadecyl", "rev-vdW-DF2": -3.97, "r²SCAN+rVV10": -4.25, "optB88-vdW": -4.7, "BEEF-vdW": -3.26}], "agreement": {"margin": 0.1, "all methods": {"on_each_member's_sign": {"agree": 5, "disagree": 0}, "on_each_pair's_order": {"agree": 9, "disagree": 0, "too_close_to_tell": 1}}, "r²SCAN+rVV10 against rev-vdW-DF2": {"on_each_member's_sign": {"agree": 5, "disagree": 0}, "on_each_pair's_order": {"agree": 10, "disagree": 0}, "mean_difference": -0.268, "mean_absolute_difference_as_percent_of_the_mean_size": 8.3, "mean_absolute_difference_in_changes_between_members_as_percent_of_their_mean_size": 1.7}, "optB88-vdW against rev-vdW-DF2": {"on_each_member's_sign": {"agree": 5, "disagree": 0}, "on_each_pair's_order": {"agree": 10, "disagree": 0}, "mean_difference": -0.424, "mean_absolute_difference_as_percent_of_the_mean_size": 13.1, "mean_absolute_difference_in_changes_between_members_as_percent_of_their_mean_size": 41.8}, "BEEF-vdW against rev-vdW-DF2": {"on_each_member's_sign": {"agree": 5, "disagree": 0}, "on_each_pair's_order": {"agree": 9, "disagree": 0, "too_close_to_tell": 1}, "mean_difference": 0.572, "mean_absolute_difference_as_percent_of_the_mean_size": 17.6, "mean_absolute_difference_in_changes_between_members_as_percent_of_their_mean_size": 17.7}}}, {"quantity": "the change of work function, in eV", "methods_and_checks": ["Plane-wave PAW DFT in VASP 6.6.1, at 0 K with no vibrations. rev-vdW-DF2 relaxed the structures, and r²SCAN+rVV10, optB88-vdW and BEEF-vdW are single points on those. These calculations missed our marks against measured monolayers, as their changes of work function are off by 69 to 87%, mostly too negative, and their energies are unchecked. A second, harder search of 55 random layers found a packing over 0.1 eV lower for 3 of them, by up to 0.3 eV (16%). It moved their changes of work function, which depend strongly on the packing, by about 0.14 eV (12%) on average, and by up to 1.6 eV."], "members": [{"member": "R = butyl", "rev-vdW-DF2": -3.09, "r²SCAN+rVV10": -3.18, "optB88-vdW": -3.06, "BEEF-vdW": -2.91}, {"member": "R = phenyl", "rev-vdW-DF2": -2.87, "r²SCAN+rVV10": -3.02, "optB88-vdW": -2.84, "BEEF-vdW": -2.73}, {"member": "R = octyl", "rev-vdW-DF2": -3.09, "r²SCAN+rVV10": -3.19, "optB88-vdW": -3.06, "BEEF-vdW": -2.91}, {"member": "R = dodecyl", "rev-vdW-DF2": -3.09, "r²SCAN+rVV10": -3.18, "optB88-vdW": -3.06, "BEEF-vdW": -2.9}, {"member": "R = octadecyl", "rev-vdW-DF2": -3.07, "r²SCAN+rVV10": -3.15, "optB88-vdW": -3.04, "BEEF-vdW": -2.89}], "agreement": {"margin": 0.3, "all methods": {"on_each_member's_sign": {"agree": 5, "disagree": 0}, "on_each_pair's_order": {"agree": 0, "disagree": 0, "too_close_to_tell": 10}}, "r²SCAN+rVV10 against rev-vdW-DF2": {"on_each_member's_sign": {"agree": 5, "disagree": 0}, "on_each_pair's_order": {"agree": 0, "disagree": 0, "too_close_to_tell": 10}, "mean_difference": -0.102, "mean_absolute_difference_as_percent_of_the_mean_size": 3.4, "mean_absolute_difference_in_changes_between_members_as_percent_of_their_mean_size": null}, "optB88-vdW against rev-vdW-DF2": {"on_each_member's_sign": {"agree": 5, "disagree": 0}, "on_each_pair's_order": {"agree": 0, "disagree": 0, "too_close_to_tell": 10}, "mean_difference": 0.03, "mean_absolute_difference_as_percent_of_the_mean_size": 1.0, "mean_absolute_difference_in_changes_between_members_as_percent_of_their_mean_size": null}, "BEEF-vdW against rev-vdW-DF2": {"on_each_member's_sign": {"agree": 5, "disagree": 0}, "on_each_pair's_order": {"agree": 0, "disagree": 0, "too_close_to_tell": 10}, "mean_difference": 0.174, "mean_absolute_difference_as_percent_of_the_mean_size": 5.7, "mean_absolute_difference_in_changes_between_members_as_percent_of_their_mean_size": null}}}]}